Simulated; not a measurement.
{"formula": "YMn2Al9", "space_group": "P6/mmm", "property": "Bader charges", "method": {"name": "r²SCAN, with Bader's analysis of the density", "program": "our DFT code", "known_error": "In our tests on over 100 crystals, our DFT code's and VASP's mean charges of an element differed by 0.01 e in the median, and by about 0.3 e at most, in perchlorates, where our DFT code's match a calculation with all the electrons."}, "notes": ["Sites are numbered by element in the order of the structure's list, and are given only where an element's atoms differ by 0.05 e or more.", "A Bader charge is not an oxidation state: in a salt it's usually smaller, and in an alloy it also counts how the atoms share the space.", "Our own script averages the atoms' charges, and gives any maximum of the density on a bond between two like atoms of a non-metal or metalloid to those atoms.", "The remaining notes are on the crystal's structure and ground state.", "r²SCAN can give a metal moments that are too large, or that the real one lacks, and can choose the wrong order."], "caution": "Some of these results are doubtful; see the notes after them.", "values": {"mean_charges_e": null}, "structure": {"cell": {"a": 8.657, "c": 3.021}, "sites": [["Y", "1a", 0, 0, 0], ["Mn", "2c", "1/3", "2/3", 0], ["Al", "3f", 0.5, 0, 0], ["Al", "6m", 0.1883, 0.3766, 0.5]], "relaxed_in": "r²SCAN", "starting_structure": "a guess, made by putting other elements into a structure that a learned potential had relaxed, and scaling its cell"}, "ground_state": {"method": "r²SCAN", "program": "our DFT code", "energy_above_hull_meV_per_atom": 125, "magnetic_order": "ferrimagnetic", "kind_of_order_is_decided_in_this_method": false}, "notes_on_the_results": {"notes": ["A run for this analysis departs from the ground state's: a moment differs by 0.17 μB. So one of the two isn't converged, or they are in different states. For that reason its figures, which follow, don't count as the crystal's values.", "Bader charges, in e, as each element's mean: Y +1.27, Mn −1.91 and Al +0.28.", "Where an element's atoms differ, their charges by site are: Al1 +0.63 and Al2 +0.11.", "The atoms' regions have mean volumes, in Å³, of: Y 16.8, Mn 21.4 and Al 15.2.", "The remaining notes are on the crystal's structure and ground state.", "The crystal's relaxation moved far from the starting structure.", "The magnetic order is undecided, since the runs disagree on how the lowest states rank."]}, "run_times": {"this_property": ["Our DFT code, r²SCAN single point with Bader charges (24 atoms, 288 k-points, spin-polarised): 2.6 min on 16 vCPUs (AMD EPYC)."]}}